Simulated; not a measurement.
{"subject": "The ideal tensile strength of the Σ5 (310)[001] symmetric tilt boundary of Mo (bcc), with O as an interstitial", "series": ["Tensile strength of the Σ5 (310)[001] symmetric tilt boundary of Mo (bcc) with guests, at 3.2 atoms per nm²", "Tensile strength of grain boundaries of Mo (bcc) with O"], "method": "Plane-wave PAW DFT in VASP 6.6.1 (our patched build, which its runs name), at 0 K, without vibrations or spin–orbit coupling. A periodic bicrystal is stretched along its boundaries' normal, with its width held at the bulk's and no shear strain, and its atoms are relaxed at each step. The strength is the highest normal stress on that path. r²SCAN, PBEsol and RPBE each have a path of their own, on their own lattice and with their own random shaking. The cell is too small for a crack or a dislocation to start locally, so this is an ideal strength, far above a real one. The cell has 52 sites, is 5.2 Å across at its narrowest, and has two equivalent boundaries about 13 Å apart. Their starting form was proposed by a search on potentials, relaxed by DFT in our DFT code, and scaled to VASP's lattice. Strains count from that clean cell's height. Each boundary has one O atom for every 0.31 nm², started at the site that was lowest for it in a wider cell, though another may be lower at this coverage. Whether so much would gather there isn't tested. A large guest's path starts compressed, and that of a small one on a site may start stretched. The clean boundary is pulled in the same cell, which may be wider than its smallest repeat, and so weaker. The steps are of 3% strain, until the stress has fallen by a fifth, or for three steps after its highest. A bicrystal goes on past such a fall while it has slid more than it has opened, and for up to six steps after its highest while its stress is rising again. Two more, of 1.5% and 0.75%, then start from the highest point so far, and from any earlier peak that it fell a fifth from. Each step's start is shaken by 0.02 Å, and relaxed without symmetry, by an optimiser of ours, to 0.008 eV/Å, or until its stress is 30% under the highest. So a stress that is marked as not fully relaxed shows only where we stopped, and might have fallen to nothing. No test for saddles follows, and the highest point usually lies slightly past an instability. The datasets are Mo_sv and O, the cutoff is 520 eV, and the Gaussian smearing is 0.15 eV. The bicrystal's mesh is 5×6×1. Stresses are corrected for the basis's own (Pulay) stress, which was found from the bulk's energies, and is +0.0 GPa in r²SCAN. The k-points that are listed for the lattice's runs are counted before the crystal's symmetry reduced them. The paths have no spin. r²SCAN's highest point is also solved from a start with parallel moments on its transition metals, though a rough first run in PBEsol can remove weak ones.", "known_errors": "In our tests, other shaking and a finer k-mesh changed 15 strengths of six boundaries by a median 2%, but one by over 10% (Cu with Bi), and moved Cu's stresses before the peak by up to 9% of its strength, and Al's by about 5%. Merely rerunning an Ir boundary that rearranges changed its strength by up to 12%. Doubling the cell's narrow side lowered the strength of Mo's Σ5 (310) by 11%, and made the Σ3 (111) of Mo and W give way sooner too, but didn't change that of NiAl's Σ5 (310). A second code, our DFT code, with the unstretched cell's height and shear relaxed, gave seven r²SCAN strengths from 5% lower to 0.5% higher. ", "lab_check": "This sort passed its lab check, of the sign of a guest's effect in metals, but with no margin. By the median of two or three boundaries, r²SCAN had the right sign for 36 of 37 pairs of guest and metal that mechanical tests find embrittled, and for 4 of 6 that they find strengthened. Three of those six changes are within 2% of zero, and it wrongly has Th weaken Ir by about 30%. Two more pairs had too few values. Most of the measurements are loose, and the strengths' sizes are unchecked.", "doubts": ["Some of these results are doubtful; see the notes after them."], "the_clean_boundary": {"strain_percent_and_stress_GPa": {"r²SCAN": [[0.0, -0.1], [3.0, 11.1], [6.0, 20.0], [9.0, 26.9], [10.5, 29.7], [11.25, 30.9], [12.0, 18.5, "not fully relaxed"]], "PBEsol": [[0.0, -0.3], [3.0, 11.1], [6.0, 20.3], [9.0, 27.3], [10.5, 30.1], [11.25, 31.3], [12.0, 17.9, "not fully relaxed"]], "RPBE": [[0.0, -0.6], [3.0, 9.7], [6.0, 17.9], [9.0, 24.0], [10.5, 26.5], [11.25, 16.7, "not fully relaxed"], [12.0, 16.3, "not fully relaxed"]]}, "strength_GPa": {"r²SCAN": 30.9, "PBEsol": 31.3, "RPBE": 26.5}, "r²SCAN_at_the_highest_stress": {"mean_sideways_stress_GPa": 16.6, "shear_stress_on_the_plane_GPa": 0.0}, "r²SCAN_structures": {"most_stretched_bond": {"atoms": "Mo–Mo", "length_A": {"at_0_percent": 2.53, "at_the_highest_stress": 2.85}, "its_nearer_atom_from_a_boundary_A": 1.2}, "roomiest_hole": {"at_0_percent": {"radius_to_the_nearest_nucleus_A": 2.2, "that_atom's_first_distance_from_a_boundary_A": 1}, "at_the_highest_stress": {"radius_to_the_nearest_nucleus_A": 2.2, "that_atom's_first_distance_from_a_boundary_A": 0}, "at_12_percent_not_fully_relaxed": {"radius_to_the_nearest_nucleus_A": 2.8, "that_atom's_first_distance_from_a_boundary_A": 1}}, "largest_sideways_slip_between_neighbours_A": {"at_the_highest_stress": 0.1, "at_12_percent_not_fully_relaxed": 0.9}}}, "the_boundary_with_O": {"strain_percent_and_stress_GPa": {"r²SCAN": [[0.0, -3.2], [3.0, 8.9], [6.0, 16.3], [9.0, 20.8], [12.0, 23.5], [13.5, 25.1], [14.25, 25.6], [15.0, 20.5], [18.0, 16.3, "not fully relaxed"], [21.0, 14.0, "not fully relaxed"]], "PBEsol": [[0.0, -3.4], [3.0, 9.0], [6.0, 16.5], [9.0, 21.7], [12.0, 26.7], [15.0, 29.2], [15.75, 18.3, "not fully relaxed"], [16.5, 18.1, "not fully relaxed"], [18.0, 20.0, "not fully relaxed"]], "RPBE": [[0.0, -3.4], [3.0, 7.5], [6.0, 13.8], [9.0, 16.9], [12.0, 20.9], [13.5, 22.2], [14.25, 22.6], [15.0, 14.4, "not fully relaxed"], [18.0, 13.2, "not fully relaxed"], [21.0, 13.8, "not fully relaxed"]]}, "last_stress_before_it_first_gave_way_GPa": {"r²SCAN": 20.8, "PBEsol": 16.5}, "strength_GPa": {"r²SCAN": 25.6, "PBEsol": 29.2, "RPBE": 22.6}, "r²SCAN_at_the_highest_stress": {"mean_sideways_stress_GPa": 14.8, "shear_stress_on_the_plane_GPa": 0.0}, "r²SCAN_structures": {"most_stretched_bond": {"atoms": "Mo–O", "length_A": {"at_0_percent": 2.25, "at_the_highest_stress": 3.67}, "its_nearer_atom_from_a_boundary_A": 0.0}, "roomiest_hole": {"at_0_percent": {"radius_to_the_nearest_nucleus_A": 2.0, "that_atom's_first_distance_from_a_boundary_A": 1}, "at_the_highest_stress": {"radius_to_the_nearest_nucleus_A": 2.3, "that_atom's_first_distance_from_a_boundary_A": 0}, "at_21_percent_not_fully_relaxed": {"radius_to_the_nearest_nucleus_A": 3.0, "that_atom's_first_distance_from_a_boundary_A": 1}}, "largest_sideways_slip_between_neighbours_A": {"at_the_highest_stress": 1.0, "at_21_percent_not_fully_relaxed": 3.6}}}, "result": {"strength_GPa": {"r²SCAN": 25.6, "PBEsol": 29.2, "RPBE": 22.6}, "change_from_the_clean_boundary_percent": {"r²SCAN": -17.2, "PBEsol": -6.7, "RPBE": -14.6}, "agreement": "The methods span 23% of the highest strength. In r²SCAN and RPBE it's weaker than the clean boundary. In PBEsol it's within 10% of the clean boundary, which is too close to tell. In r²SCAN, PBEsol and RPBE a boundary rearranged before its highest stress, so that comparison is less sure."}, "structure": {"about": "The bicrystal at its highest stress, relaxed in r²SCAN, in Cartesian Å. Its boundaries began near 0.5 and 0.0 of its height.", "cell": [[6.31, 0.0, 0.0], [-1.578, 4.989, 0.0], [0.0, 0.0, 30.194]], "atoms": ["Mo 1.16 3.96 0.49", "Mo 1.10 1.17 1.54", "Mo 2.69 3.10 2.81", "Mo 2.68 0.11 3.77", "Mo 1.11 2.12 4.85", "Mo 2.68 4.10 5.96", "Mo 2.69 1.09 7.00", "Mo 1.11 3.07 8.05", "Mo 1.10 0.06 9.13", "Mo 2.67 2.04 10.20", "Mo 4.26 4.01 11.26", "Mo 1.33 1.03 12.32", "Mo 2.80 3.34 13.79", "Mo 3.58 1.02 15.58", "Mo 3.64 3.81 16.63", "Mo 2.05 1.89 17.90", "Mo 2.06 4.88 18.86", "Mo 3.64 2.87 19.95", "Mo 2.07 0.89 21.05", "Mo 2.06 3.89 22.09", "Mo 3.64 1.92 23.15", "Mo 3.64 4.93 24.22", "Mo 2.08 2.95 25.29", "Mo 0.48 0.98 26.35", "Mo 3.41 3.96 27.42", "Mo 1.95 1.65 28.88", "Mo 4.99 4.20 30.25", "Mo 4.20 1.16 1.90", "Mo -0.49 3.19 2.69", "Mo 5.82 0.15 3.79", "Mo 4.26 2.13 4.92", "Mo -0.48 4.10 5.94", "Mo -0.47 1.08 7.00", "Mo 4.27 3.07 8.07", "Mo 4.26 0.06 9.13", "Mo -0.48 2.04 10.23", "Mo 1.10 4.04 11.27", "Mo 4.32 1.00 12.30", "Mo -1.11 3.13 13.58", "Mo -0.23 0.80 15.16", "Mo 0.55 3.83 16.99", "Mo 5.23 1.80 17.78", "Mo -1.08 4.84 18.88", "Mo 0.49 2.86 20.01", "Mo 5.23 0.89 21.03", "Mo 5.22 3.90 22.10", "Mo 0.48 1.92 23.16", "Mo 0.49 4.93 24.23", "Mo 5.22 2.95 25.32", "Mo 3.64 0.95 26.36", "Mo 0.43 3.99 27.39", "Mo 5.86 1.87 28.67", "O 1.79 1.60 14.26", "O 2.96 3.39 -0.84"]}, "notes_on_the_results": {"doubts": ["In r²SCAN and PBEsol, the boundary with O gave way in part before its highest stress, so that is a rearranged structure's, and may depend much on the steps and the shaking.", "In RPBE, the boundary with O left its starting form before its highest stress, as neighbours slid by over 1 Å, so that is a rearranged structure's."]}, "run_times": ["r²SCAN stresses of the perfect crystal, for its lattice, in VASP (1 atoms): 112 s on 16 vCPUs (AMD EPYC).", "PBEsol stresses of the perfect crystal, for its lattice, in VASP (1 atoms): 44 s on 16 vCPUs (AMD EPYC).", "RPBE stresses of the perfect crystal, for its lattice, in VASP (1 atoms): 45 s on 16 vCPUs (Intel Xeon).", "r²SCAN relaxation in VASP, 17 runs (52 to 54 atoms): 1,883 to 25,494 s each on 32 vCPUs (AMD EPYC, Intel Xeon).", "r²SCAN single point from other starting moments in VASP, 2 runs (52 to 54 atoms): 2,096 to 2,948 s each on 32 vCPUs (AMD EPYC, Intel Xeon).", "PBEsol relaxation in VASP, 16 runs (52 to 54 atoms): 966 to 10,139 s each on 32 vCPUs (AMD EPYC, Intel Xeon).", "RPBE relaxation in VASP, 17 runs (52 to 54 atoms): 1,190 to 8,273 s each on 32 vCPUs (AMD EPYC, Intel Xeon)."]}